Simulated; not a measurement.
{"material": "amorphous Si₇₇Sr₁₄Mg₉ oxynitride with 14% N", "family": "silicate, aluminate and oxynitride glasses", "design": {"Al": 0, "Mg": 9, "Sr": 14, "La": 0, "Y": 0, "Sc": 0, "Ta": 0, "Ti": 0, "nitrogen": 14}, "nominal_atomic_percent": {"Si": 29.01, "Sr": 5.28, "Mg": 3.39, "O": 53.6, "N": 8.72}, "method": "One small cell of this glass, which a learned potential quenched from the melt. r²SCAN in the DFT code relaxed the atoms without spin, in a cell whose volume the potential had set, and HSE06 was run on the result. A gap lies between a cell's highest filled and lowest empty levels at Γ, so tail and defect states count. The formation energy is from the elements' crystals and O₂ and N₂ molecules, with no correction. The quench is many orders of magnitude faster than any real melt's, and the glass has no hydrogen or pores, so a deposited film may be denser or lighter. This composition may crystallise, unmix or lose nitrogen when it is really melted.", "check_against_measurements": "None of these values has been checked against measurements.", "atoms_in_the_cell": {"Mg": 3, "N": 8, "O": 43, "Si": 24, "Sr": 4}, "shows_crystalline_order": false, "formation_energy_ev_per_atom": -2.651, "r2scan_gap_ev": 3.385, "hse06_gap_ev": 4.332, "relaxation": {"converged": true, "steps": 7, "energy_change_ev": -0.115, "largest_force_left_ev_per_angstrom": 0.035}, "structure_from_the_learned_potential": {"cubic_cell_side_angstrom": 10.454, "positions_angstrom": {"Mg": [[9.197, 1.531, 3.844], [1.543, 2.358, 5.525], [4.256, 2.139, 7.119]], "N": [[2.821, 0.163, 3.218], [0.58, 6.817, 1.581], [8.789, 7.966, 6.491], [2.178, 1.287, 7.286], [8.608, 5.926, 5.125], [1.231, 3.81, 6.931], [4.927, 5.171, 9.79], [4.817, 4.644, 6.994]], "O": [[5.578, 2.382, 9.798], [2.671, 9.265, 8.382], [4.369, 8.635, 4.035], [7.639, 2.117, 2.301], [7.187, 6.706, 9.364], [7.882, 1.053, 5.183], [7.189, 0.393, 0.237], [2.494, 9.478, 5.784], [2.691, 6.059, 5.909], [9.342, 8.597, 9.16], [0.368, 6.378, 7.148], [9.206, 3.462, 4.415], [3.482, 2.655, 5.391], [0.829, 2.599, 9.372], [6.006, 9.602, 5.965], [5.251, 6.972, 5.726], [5.828, 3.853, 1.511], [0.509, 5.695, 4.012], [3.303, 3.232, 8.673], [9.392, 1.919, 0.405], [5.826, 7.271, 0.99], [4.284, 4.967, 4.236], [7.055, 8.083, 4.159], [8.555, 5.248, 7.731], [8.96, 5.232, 2.404], [1.921, 8.004, 3.666], [3.013, 2.921, 2.879], [0.751, 1.781, 3.865], [5.581, 2.796, 3.85], [8.083, 10.332, 7.515], [9.654, 7.992, 3.706], [2.566, 5.698, 8.418], [6.071, 1.568, 6.976], [7.453, 4.123, 9.844], [4.667, 10.358, 9.809], [0.31, 9.715, 7.272], [8.966, 10.406, 2.205], [3.033, 8.345, 0.321], [9.47, 5.767, 10.225], [1.443, 1.61, 1.29], [0.462, 4.024, 1.088], [4.861, 7.85, 8.974], [5.248, 1.266, 1.652]], "Si": [[1.898, 10.099, 7.175], [4.021, 3.337, 4.069], [8.489, 7.642, 4.81], [8.175, 5.441, 9.303], [1.679, 5.399, 7.009], [7.019, 0.402, 6.372], [3.814, 8.985, 9.547], [8.351, 1.04, 1.237], [9.245, 6.322, 6.694], [5.652, 8.369, 5.005], [2.829, 9.332, 4.183], [9.237, 9.191, 7.673], [4.28, 5.659, 5.773], [9.46, 4.964, 3.976], [10.147, 5.434, 1.26], [1.791, 2.722, 8.103], [3.952, 4.755, 8.43], [6.058, 2.482, 2.355], [5.639, 6.781, 9.936], [0.439, 2.528, 0.459], [5.919, 3.886, 10.342], [2.017, 1.519, 2.832], [5.632, 0.934, 0.097], [0.583, 7.178, 3.222]], "Sr": [[1.034, 7.546, 9.593], [8.204, 8.295, 1.061], [3.733, 6.917, 2.153], [7.194, 3.514, 5.936]]}}, "structure_relaxed_by_dft": {"cubic_cell_side_angstrom": 10.454, "positions_angstrom": {"Mg": [[9.213, 1.492, 3.859], [1.535, 2.382, 5.522], [4.232, 2.122, 7.083]], "N": [[2.765, 0.13, 3.185], [0.532, 6.85, 1.599], [8.789, 7.98, 6.521], [2.153, 1.288, 7.291], [8.616, 5.932, 5.148], [1.241, 3.822, 6.929], [4.924, 5.172, 9.785], [4.808, 4.634, 6.982]], "O": [[5.586, 2.374, 9.778], [2.676, 9.256, 8.377], [4.377, 8.655, 4.057], [7.638, 2.08, 2.326], [7.183, 6.699, 9.331], [7.894, 1.001, 5.199], [7.205, 0.409, 0.223], [2.468, 9.492, 5.782], [2.701, 6.077, 5.904], [9.333, 8.601, 9.192], [0.393, 6.415, 7.133], [9.169, 3.453, 4.444], [3.474, 2.644, 5.374], [0.82, 2.64, 9.374], [6.0, 9.584, 6.019], [5.272, 6.948, 5.703], [5.862, 3.837, 1.492], [0.492, 5.67, 4.002], [3.308, 3.217, 8.653], [9.367, 1.99, 0.411], [5.832, 7.282, 0.955], [4.274, 4.952, 4.225], [7.065, 8.112, 4.186], [8.614, 5.253, 7.746], [8.943, 5.223, 2.427], [1.934, 7.967, 3.683], [3.012, 2.906, 2.856], [0.747, 1.813, 3.85], [5.57, 2.777, 3.845], [8.078, 10.341, 7.554], [9.67, 8.005, 3.758], [2.57, 5.697, 8.419], [6.065, 1.563, 6.97], [7.44, 4.117, 9.807], [4.687, 10.335, 9.801], [0.297, 9.713, 7.312], [9.018, 10.416, 2.154], [3.076, 8.301, 0.284], [9.439, 5.769, 10.259], [1.414, 1.601, 1.278], [0.467, 4.05, 1.109], [4.885, 7.843, 8.925], [5.249, 1.269, 1.626]], "Si": [[1.883, 10.1, 7.179], [4.007, 3.317, 4.058], [8.489, 7.654, 4.842], [8.182, 5.443, 9.297], [1.69, 5.413, 7.002], [7.017, 0.389, 6.399], [3.832, 8.963, 9.51], [8.358, 1.053, 1.229], [9.269, 6.343, 6.703], [5.653, 8.37, 5.029], [2.814, 9.334, 4.189], [9.225, 9.202, 7.706], [4.279, 5.652, 5.759], [9.446, 4.943, 3.995], [10.122, 5.443, 1.289], [1.783, 2.725, 8.101], [3.946, 4.744, 8.42], [6.066, 2.468, 2.354], [5.647, 6.789, 9.902], [0.43, 2.557, 0.461], [5.913, 3.874, 10.325], [1.995, 1.509, 2.815], [5.639, 0.926, 0.08], [0.58, 7.175, 3.257]], "Sr": [[1.049, 7.574, 9.606], [8.231, 8.326, 1.01], [3.76, 6.959, 2.152], [7.211, 3.496, 5.983]]}}, "run_times": ["a learned potential's quench at 7 K/ps in LAMMPS, 4 melts to a run, 4 runs (398 to 401 atoms): 4,617 to 4,761 s each on 4 vCPUs (AMD EPYC).", "a learned potential's quench of 6 small cells in LAMMPS (77 atoms): 247 s on 4 vCPUs (AMD EPYC).", "r²SCAN relaxation, 6 runs (77 to 82 atoms): 56 to 73 s each on 16 vCPUs (Intel Xeon).", "r²SCAN single point, 6 runs (77 to 82 atoms): 7 to 16 s each on 16 vCPUs (AMD EPYC, Intel Xeon).", "HSE06 single point, 6 runs (77 to 82 atoms): 19 to 63 s each on 16 vCPUs (Intel Xeon)."]}